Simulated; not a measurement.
{"formula": "LaTaO3(TeO3)", "space_group": "P-1", "property": "Bader charges", "method": {"name": "r²SCAN, with Bader's analysis of the density", "program": "our DFT code", "known_error": "In our tests on over 100 crystals, our DFT code's and VASP's mean charges of an element differed by 0.01 e in the median, and by about 0.3 e at most, in perchlorates, where our DFT code's match a calculation with all the electrons."}, "notes": ["Sites are numbered by element in the order of the structure's list, and are given only where an element's atoms differ by 0.05 e or more.", "A Bader charge is not an oxidation state: in a salt it's usually smaller, and in an alloy it also counts how the atoms share the space.", "Our own script averages the atoms' charges, and gives any maximum of the density on a bond between two like atoms of a non-metal or metalloid to those atoms.", "The values leave out spin–orbit coupling.", "The remaining notes are on the crystal's structure and ground state.", "In a wide-gap oxide of Ti, V, Nb, Ta, Mo or W, the gap in r²SCAN is typically 0 to 15% below the measured edge of absorption, by our tests."], "values": {"mean_charges_e": {"La": 2.26, "Ta": 2.96, "Te": 2.4, "O": -1.27}, "charges_of_unlike_sites_e": {"O1": -1.29, "O2": -1.29, "O3": -1.28, "O4": -1.29, "O5": -1.31, "O6": -1.18, "O7": -1.16, "O8": -1.3, "O9": -1.32, "O10": -1.32, "O11": -1.29, "O12": -1.24}, "mean_basin_volumes_Å3": {"La": 18.1, "Ta": 9.6, "Te": 17.2, "O": 14.2}}, "structure": {"cell": {"a": 6.791, "b": 7.431, "c": 10.785, "alpha": 79.68, "beta": 76.84, "gamma": 90.08}, "sites": [["La", "2i", 0.1778, 0.2156, 0.1523], ["La", "2i", 0.2607, 0.3609, 0.4933], ["Ta", "2i", 0.3135, 0.0466, 0.8015], ["Ta", "2i", 0.3212, 0.5417, 0.7991], ["Te", "2i", 0.1712, 0.7034, 0.1999], ["Te", "2i", 0.2368, 0.871, 0.498], ["O", "2i", 0.0036, 0.1024, 0.7861], ["O", "2i", 0.0094, 0.4821, 0.8147], ["O", "2i", 0.0328, 0.1774, 0.4044], ["O", "2i", 0.1094, 0.63, 0.3838], ["O", "2i", 0.2143, 0.7871, 0.8169], ["O", "2i", 0.248, 0.0644, 0.9703], ["O", "2i", 0.3126, 0.4492, 0.9654], ["O", "2i", 0.3205, 0.0431, 0.5907], ["O", "2i", 0.3464, 0.6509, 0.5751], ["O", "2i", 0.3576, 0.3157, 0.7193], ["O", "2i", 0.3971, 0.3888, 0.2589], ["O", "2i", 0.4128, 0.995, 0.2198]], "relaxed_in": "r²SCAN", "starting_structure": "a guess, made by putting other elements into another crystal's structure, and relaxing or resizing it with learned potentials"}, "ground_state": {"method": "r²SCAN", "program": "our DFT code", "energy_above_hull_meV_per_atom": 1, "magnetic_order": "none"}, "run_times": {"this_property": ["Our DFT code, r²SCAN single point with Bader charges (36 atoms, 90 k-points): 41 s on 16 vCPUs (AMD EPYC)."]}}